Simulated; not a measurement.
{"series": "The wires of Ta2N (anti-CdI2 type) along [2-1-10]", "what_changes": "the diameter, and with it the cross-section's shape and any surplus element", "about": "These values are gathered from the members' own records, and the series may have further members that aren't given here. A pair of members is compared in the methods that have both. The methods disagree on it if two put it in opposite orders, each by more than any stated margin, and it's otherwise too close to tell if one is within that margin. Signs are counted likewise. A percentage is null where the mean size is within the margin. Agreement between methods doesn't show that they're right.", "quantities": [{"quantity": "the ballistic conductance per area along [2-1-10], in 1/(fΩ m²)", "methods_and_checks": ["Plane-wave DFT in VASP, for perfect, free-standing cuts through the crystal, relaxed in r²SCAN in their shortest repeat, and scaled to each other method's lattice. Sizes are nominal. The ballistic conductance counts the open channels at 300 K, and isn't a resistivity. It hasn't been checked against measurements."], "members": [{"member": "0.47 nm, of Ta2N2", "note": "It has moments in r²SCAN, unlike the bulk in these runs. r²SCAN tends to overestimate a metal's moments, so they may be too large or spurious. In r²SCAN, PBEsol and RPBE it has a gap, so only thermal carriers conduct, and their number is very unsure, as these functionals usually underestimate gaps. The work function is then counted from within that gap.", "r²SCAN": 0.0207, "PBEsol": 0.537, "RPBE": 0.285}, {"member": "0.58 nm, of Ta4N2", "note": "It has moments in r²SCAN, unlike the bulk in these runs. r²SCAN tends to overestimate a metal's moments, so they may be too large or spurious.", "r²SCAN": 1.19, "PBEsol": 1.43, "RPBE": 1.2}, {"member": "0.81 nm, of Ta8N4", "note": "It has moments in r²SCAN, unlike the bulk in these runs. r²SCAN tends to overestimate a metal's moments, so they may be too large or spurious.", "r²SCAN": 0.34, "PBEsol": 0.469, "RPBE": 0.416}, {"member": "1.08 nm, of Ta14N7", "note": "It has moments in r²SCAN, unlike the bulk in these runs. r²SCAN tends to overestimate a metal's moments, so they may be too large or spurious.", "r²SCAN": 0.33, "PBEsol": 0.456, "RPBE": 0.367}, {"member": "1.15 nm, of Ta16N8", "note": "It has moments in r²SCAN, unlike the bulk in these runs. r²SCAN tends to overestimate a metal's moments, so they may be too large or spurious.", "r²SCAN": 0.355, "PBEsol": 0.398, "RPBE": 0.385}], "agreement": {"margin": 0.02, "all methods": {"on_each_member's_sign": {"agree": 5, "disagree": 0}, "on_each_pair's_order": {"agree": 4, "disagree": 4, "too_close_to_tell": 2}}, "PBEsol against r²SCAN": {"on_each_member's_sign": {"agree": 5, "disagree": 0}, "on_each_pair's_order": {"agree": 4, "disagree": 4, "too_close_to_tell": 2}, "mean_difference": 0.211, "mean_absolute_difference_as_percent_of_the_mean_size": 47.2, "mean_absolute_difference_in_changes_between_members_as_percent_of_their_mean_size": 44.9}, "RPBE against r²SCAN": {"on_each_member's_sign": {"agree": 5, "disagree": 0}, "on_each_pair's_order": {"agree": 7, "disagree": 0, "too_close_to_tell": 3}, "mean_difference": 0.0835, "mean_absolute_difference_as_percent_of_the_mean_size": 18.7, "mean_absolute_difference_in_changes_between_members_as_percent_of_their_mean_size": 23.5}}}, {"quantity": "the excess energy over the bulk and any surplus element, for the nominal surface, in J/m²", "methods_and_checks": ["Plane-wave DFT in VASP, for perfect, free-standing cuts through the crystal, relaxed in r²SCAN in their shortest repeat, and scaled to each other method's lattice. Sizes are nominal. The ballistic conductance counts the open channels at 300 K, and isn't a resistivity. It hasn't been checked against measurements."], "members": [{"member": "0.47 nm, of Ta2N2", "note": "It has moments in r²SCAN, unlike the bulk in these runs. r²SCAN tends to overestimate a metal's moments, so they may be too large or spurious. In r²SCAN, PBEsol and RPBE it has a gap, so only thermal carriers conduct, and their number is very unsure, as these functionals usually underestimate gaps. The work function is then counted from within that gap.", "r²SCAN": 1.94, "PBEsol": 2.11, "RPBE": 1.73}, {"member": "0.58 nm, of Ta4N2", "note": "It has moments in r²SCAN, unlike the bulk in these runs. r²SCAN tends to overestimate a metal's moments, so they may be too large or spurious.", "r²SCAN": 2.98, "PBEsol": 3.15, "RPBE": 2.59}, {"member": "0.81 nm, of Ta8N4", "note": "It has moments in r²SCAN, unlike the bulk in these runs. r²SCAN tends to overestimate a metal's moments, so they may be too large or spurious.", "r²SCAN": 2.94, "PBEsol": 3.1, "RPBE": 2.53}, {"member": "1.08 nm, of Ta14N7", "note": "It has moments in r²SCAN, unlike the bulk in these runs. r²SCAN tends to overestimate a metal's moments, so they may be too large or spurious.", "r²SCAN": 2.95, "PBEsol": 3.1, "RPBE": 2.57}, {"member": "1.15 nm, of Ta16N8", "note": "It has moments in r²SCAN, unlike the bulk in these runs. r²SCAN tends to overestimate a metal's moments, so they may be too large or spurious.", "r²SCAN": 3.1, "PBEsol": 3.26, "RPBE": 2.72}], "agreement": {"margin": 0.03, "all methods": {"on_each_member's_sign": {"agree": 5, "disagree": 0}, "on_each_pair's_order": {"agree": 8, "disagree": 0, "too_close_to_tell": 2}}, "PBEsol against r²SCAN": {"on_each_member's_sign": {"agree": 5, "disagree": 0}, "on_each_pair's_order": {"agree": 8, "disagree": 0, "too_close_to_tell": 2}, "mean_difference": 0.162, "mean_absolute_difference_as_percent_of_the_mean_size": 5.8, "mean_absolute_difference_in_changes_between_members_as_percent_of_their_mean_size": 2.1}, "RPBE against r²SCAN": {"on_each_member's_sign": {"agree": 5, "disagree": 0}, "on_each_pair's_order": {"agree": 8, "disagree": 0, "too_close_to_tell": 2}, "mean_difference": -0.354, "mean_absolute_difference_as_percent_of_the_mean_size": 12.7, "mean_absolute_difference_in_changes_between_members_as_percent_of_their_mean_size": 17.4}}}]}